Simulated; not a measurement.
{"reaction": "SnCl2 + (CH3)2NNH2 → Sn(CH3N(CH3)NH)Cl + HCl", "what": "Protolysis in the gas: the CH3N(CH3)NH of (CH3)2NNH2 takes the place of Cl on Sn, and that leaves with its H.", "about": "One reaction of two uncharged molecules in the gas. The first is a precursor for atomic layer or chemical vapour deposition, a fragment of one or the product of its earlier exchanges, and the other a co-reactant, etchant, by-product or radical that it may meet. Such reactions run where doses overlap, and are only analogues of those on a surface. The reaction was listed by rule, so the same pair may react faster in another way, and its molecules may never have been made. Each is taken as a monomer, though some, such as BH3 and many of Al's, dimerise. Formulas show which atoms are joined, and no multiple bonds.", "method": {"program": "PySCF 2.15.1, in Gaussian basis sets with density fitting. Elements beyond Kr have scalar-relativistic core potentials, and lighter ones no relativity.", "search": "The learned potential OrbMol-v2 searched each molecule's shapes, conformers and spins. It sought the path from random guesses with the bonds half made, and by drawing the free molecules together, and followed each saddle down on both sides. Isomers of one complex are taken to interconvert freely.", "structures": "The lowest few forms of each molecule and the lowest path's saddles were relaxed in ωB97X-D3(BJ), in def2-TZVP with def2-SVP on C and H. So were that path's intermediates, and the reactants' complex and the deepest one where the potential binds them by over 34 kJ/mol, in one whole spin. That functional also gave the harmonic vibrations (by finite differences), the dipoles, the Mayer bond orders and the Hirshfeld charges, whose free atoms are spherical, spin-restricted Hartree–Fock ones.", "energies": "Single points on those structures in def2-TZVPD, with no counterpoise correction. ωB97M-V is the main method, and each molecule has the spin that is lowest in it. Open shells are unrestricted, and so is a singlet saddle, pair's complex or molecule with a partly filled d shell, where ωB97X-D3(BJ) finds that lower. Those states were tested for stability only in that functional, from which the others start. The d⁰ molecules of Cr, Ru and Os were tested too, unless a doubt says otherwise, but are taken as open shells only where all four functionals prefer that by 8 kJ/mol or more, since exact exchange favours it. Other singlet molecules are restricted and untested. r²SCAN has no exact exchange, and usually puts barriers too low. Spin–orbit coupling is left out, but for the levels of free O, OH and halogen atoms, which are from separate first-order PBE0 runs in our DFT code.", "CCSD(T)": "On restricted Hartree–Fock orbitals with a frozen core, in def2-TZVPP, plus MP2's change on going to def2-QZVPP. It isn't extrapolated to a complete basis. Transition metals' outer s and p shells, and the d shells of Ga to Br and In to I, are correlated in these valence bases with no counterpoise correction, which overbinds their saddles and complexes (by up to 26 kJ/mol, or 39%, in a few tests in MP2).", "thermal_terms": "Ideal gases at 1 bar, of rigid rotors with unscaled harmonic vibrations, each in one conformer. The entropy of modes under about 100 cm⁻¹ is damped by Grimme's formula. All the methods share these terms.", "rates": "Transition-state theory from the free reactants over each saddle, with Eckart's tunnelling. That is in series with their meeting, as hard spheres 5 Å across, and with the products' parting, by detailed balance with such a meeting (or for a single product, with its falling apart at kT/h). They're forward rates, in the limit of high pressure, with any complex in a steady state. An error of 10 kJ/mol changes one eightfold at 300 °C. The shared entropies' error can be tenfold too, and isn't in the spread."}, "known_errors": ["Against measurements on small molecules, ωB97M-V missed three of our five marks. Its reaction enthalpies are off by 7 kJ/mol on average (8%) in 27 cases with no transition metal, which passed, and by 20 (24%) in 14 with one, which missed. Its 16 rates of abstraction are off threefold on average, which passed. Its 12 other rates are off twentyfold, and their changes between like cases by 106%, which missed. The worst are its only two of transition metals: Ti(NMe2)4 with NH3 is ten million times too slow, for no known reason, and Fe(CO)4 with H2, which changes spin, 20,000 times too fast. Its 20 activation energies are off by 7 kJ/mol (42%), which missed. In that order CCSD(T), which lacks that Ti case, is off by 6%, 16%, elevenfold, eightfold and 21%. Four more cases have no calculated rate. Nearly all the rates are of silanes and germanes, and none is of Mo, W, Ru, Rh or Ir, nor of an exchange between centres, a silylation, an addition to an oxo or a transfer of O.", "In 47 random cases with a rate, most of them small, a separate search from other random starts gave one over ten times higher in 1 (2%), by 300,000 times, and over ten times lower in 2.", "DFT refines only the potential's lowest saddle for a stage, unless that fails. "], "molecules": {"SnCl2": {"spin": "singlet", "reacting_bonds": ["Sn–Cl 2.35 Å, order 1.01"], "charges_e": ["Sn +0.49"], "dipole_D": 3.31, "symmetry_number": 2}, "(CH3)2NNH2": {"spin": "singlet", "reacting_bonds": ["H–N 1.01 Å, order 0.99"], "dipole_D": 1.7, "symmetry_number": 1}, "Sn(CH3N(CH3)NH)Cl": {"spin": "singlet", "reacting_bonds": ["Sn–N 2.00 Å, order 1.01; summed over that group's 2 donor atoms, 1.05"], "charges_e": ["Sn +0.42"], "dipole_D": 3.39, "symmetry_number": 1}, "HCl": {"spin": "singlet", "reacting_bonds": ["H–Cl 1.28 Å, order 0.99"], "dipole_D": 1.26, "symmetry_number": 1}}, "reaction_enthalpy_at_298_K_kJ_mol": {"ωB97M-V": 69.4, "PW6B95-D3(BJ)": 74.6, "PBE0-D3(BJ)": 72.1, "r²SCAN-D4": 69.4, "CCSD(T)": 60.4, "range": "14.2 kJ/mol, 21% of their mean size", "signs": "agree"}, "of_which_zero_point_kJ_mol": -13.7, "reaction_entropy_at_298_K_J_mol_K": -29.4, "ωB97M-V_reaction_free_energy_at_1_bar_kJ_mol": {"100 °C": 81.0, "200 °C": 84.7, "300 °C": 88.3, "400 °C": 91.8}, "paths": [{"whole_spin": "singlet", "tries": 64, "path": "The lowest found. A lower one may exist.", "stages": [{"no_barrier": "On the potential the free products can fall together into the reactants' complex with no barrier. ωB97X-D3(BJ) single points at 20 places on that approach, from +5 to -197 kJ/mol over those molecules in their lowest spins, show none over 4 kJ/mol, though one between two of them wouldn't show, and that functional and basis tend to bind more than ωB97M-V does."}], "lowest_complexes_found": [{"what": "the reactants' complex", "enthalpy_over_the_free_reactants_at_298_K_kJ_mol": {"ωB97M-V": -115.0, "PW6B95-D3(BJ)": -108.5, "PBE0-D3(BJ)": -114.0, "r²SCAN-D4": -118.1, "range": "9.6 kJ/mol, 8% of their mean size", "signs": "agree"}, "entropy_at_298_K_J_mol_K": -182.2, "parting": ["Sn–Cl 2.41 Å, order 0.84", "H–N 1.02 Å, order 0.97"], "forming": ["Sn–N 2.35 Å, order 0.40; summed over that group's 2 donor atoms, 0.43", "H–Cl 2.57 Å, order 0.05"], "charge_on_the_first_reactants_atoms_e": -0.25}]}], "rates": {"no_saddle": "The methods enter only by the reaction's free energy, so their agreement says nothing of the rate's error.", "°C": [100, 200, 300, 400], "log10_rate_constant_cm3_per_molecule_and_s": {"ωB97M-V": [-20.7, -18.7, -17.4, -16.4], "PW6B95-D3(BJ)": [-21.5, -19.3, -17.8, -16.8], "PBE0-D3(BJ)": [-21.1, -19.0, -17.6, -16.6], "r²SCAN-D4": [-20.7, -18.7, -17.4, -16.4], "CCSD(T)": [-19.5, -17.7, -16.5, -15.7], "range": [2.0, 1.6, 1.3, 1.1]}, "ωB97M-V_log10_chance_per_collision": [-11.3, -9.3, -8.0, -7.0], "ωB97M-V_limited_at_300_°C_by": "the products' parting, so this is only a ceiling, and the need to line up can make the real rate far lower"}, "run_times": ["search over shapes, conformers and spins, with the learned potential OrbMol-v2, 4 runs (2 to 13 atoms): 10 to 48 s each on 4 vCPUs (AMD EPYC, Intel Xeon).", "ωB97X-D3(BJ) relaxations and vibrations, and single points in four functionals, in PySCF, 3 runs (2 to 12 atoms): 8 to 291 s each on 4 vCPUs (AMD EPYC).", "ωB97X-D3(BJ) relaxations and vibrations, and single points in four functionals, in PySCF (13 atoms): 926 s on 8 vCPUs (AMD EPYC).", "search for a reaction's path, with the learned potential OrbMol-v2 (15 atoms): 232 s on 16 vCPUs (Intel Xeon).", "ωB97X-D3(BJ) single points along a path, in PySCF (15 atoms): 241 s on 8 vCPUs (AMD EPYC).", "ωB97X-D3(BJ) relaxation of a complex, its vibrations, and single points in four functionals, in PySCF (15 atoms): 841 s on 8 vCPUs (AMD EPYC).", "CCSD(T) in a triple-zeta basis, and MP2 in that and a quadruple-zeta one, in PySCF, 2 runs (2 to 3 atoms): 4 to 56 s each on 4 vCPUs (AMD EPYC).", "CCSD(T) in a triple-zeta basis, and MP2 in that and a quadruple-zeta one, in PySCF (12 atoms): 357 s on 8 vCPUs (AMD EPYC).", "CCSD(T) in a triple-zeta basis, and MP2 in that and a quadruple-zeta one, in PySCF (13 atoms): 749 s on 16 vCPUs (AMD EPYC)."]}